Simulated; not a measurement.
{"material": "I-42m NiSi₃P₄(102) on Ima2 Ca₂Ga₂O₅(010)", "family": "junctions of semiconductors and insulators", "design": {"substrate": "Ca2Ga2O5", "film": "NiSi3P4", "fit": 1}, "method": "One abrupt interface between two stoichiometric slabs in vacuum, at 0 K, with the film strained to the substrate. Indices are on the axes of each space group's standard setting. Each crystal was relaxed beforehand in r²SCAN+rVV10 in VASP. The learned potential PET-MAD ranked its faces and endings, and with D3 chose the arrangement, and but for magnetic metals and some other magnets set the film's thinning and inner displacements and each slab's far face, which DFT holds as they are. r²SCAN+rVV10 in our DFT code (PAW, 480 eV, dipole correction) relaxed up to 6 Å on each side of the interface, and the same atoms of each slab alone, for up to three pairs of endings. The values are those of the pair with the highest work of separation less the cost of its two cuts, which is the potential's less what the bare slabs gain in DFT. Band edges are those of the unstrained bulk crystals in HSE06, plus any spin–orbit shift from r²SCAN in VASP, lined up by the atoms' potentials in each slab's middle, and followed to the interface along any field there.", "check_against_measurements": {"summary": "The valence offsets were compared with published measurements on 103 pairs, whatever face was measured, and the conduction offsets on 40, many of them derived from measured gaps. They were 0.91 and 0.93 eV off (root mean square). Half of the valence offsets were within 0.38 eV, but 19 missed by over 1 eV, and the worst by 3.9 eV. Sorted afterwards, those with a face that is said to be made neutral by a partly filled plane, or with a warning of a field, did no better than predicting no change, and those with a gap of over 6 eV were about 1.2 eV off. The work and the dipole are unchecked. About a fifth of the library was added after this comparison: most of its magnets, ordered alloys and semimetals, every crystal of over 24 atoms, and those with Pr, Nd or a noble gas.", "properties": {"valence offset": {"bar": "missed, with a mean error in a change of 0.92 eV, against a bar of 0.35 and 1.76 for predicting no change", "least_change_taken_as_resolved": "0.95 eV"}, "conduction offset": {"bar": "missed, with a mean error in a change of 0.70 eV, against a bar of 0.35 and 1.42 for predicting no change", "least_change_taken_as_resolved": "0.95 eV"}}}, "known_limit": "Our DFT code often warns that a k-mesh, which is shifted off Γ, lacks the crystal's symmetry. For 107 bulk crystals with that warning, the HSE06 gaps were within 0.1 eV of VASP's. Its effect on the slabs is untested.", "warnings": ["Nothing tests how far the two crystals would react in time, or whether this interface could be grown. Other faces, endings or oxygen contents can give very different values."], "caution": "Some of these results are doubtful; see the notes after them.", "substrate": {"formula": "Ca2Ga2O5", "space_group": "Ima2", "lattice_lengths_A": [14.574, 5.57, 5.346], "face": "(010)", "cells_in_the_ending": 1, "outer_planes_before_relaxing": "O₂, GaO₃ at 0.9 Å, Ca₄Ga₂ at 1.4 Å, GaO₃ at 1.8 Å (the cut goes through a plane of O₄, and leaves it partly filled, with O₂)", "on_the_relaxed_bare_face": "each element's outermost atom lies at a depth of 0.0 Å for O, 0.8 Å for Ga and 0.9 Å for Ca", "hse06_gap_eV": 4.0, "r2scan_rvv10_gap_without_spin_orbit_coupling_eV": 2.94, "spin_orbit_coupling_included": true, "bare_ionisation_energy_eV": 7.26, "bare_electron_affinity_eV": 3.26}, "film": {"formula": "NiSi3P4", "space_group": "I-42m", "lattice_lengths_A": [5.155, 5.155, 10.338], "face": "(102)", "cells_in_the_ending": 1, "outer_planes_before_relaxing": "NiSi₃P₄, NiSi₃P₄ at 1.9 Å", "on_the_relaxed_bare_face": "each element's outermost atom lies at a depth of 0.0 Å for P, 1.3 Å for Si and 1.4 Å for Ni", "note": "The lattice lengths are the unstrained crystal's, and the bare levels the strained film's.", "hse06_gap_eV": 0.91, "r2scan_rvv10_gap_without_spin_orbit_coupling_eV": 0.42, "spin_orbit_coupling_included": false, "bare_ionisation_energy_eV": 5.56, "bare_electron_affinity_eV": 4.64}, "fit": "1 cell of NiSi₃P₄(102) on 1 of Ca₂Ga₂O₅(010), with [010] along [001], in 77.9 Å² and 230 atoms; the film is strained by +3.7% and −0.2% in the plane and −1.4% along its normal", "values": {"valence_offset_eV": 3.21, "conduction_offset_eV": 0.12, "work_of_separation_J_per_m2": 1.46, "shortest_distance_across_A": 1.66, "interface_dipole_eV": 1.51, "alignment": "between types I and II, as the two conduction edges are nearly level"}, "standard_errors": {"work_of_separation_J_per_m2": 0.01, "valence_offset_eV": 0.26, "conduction_offset_eV": 0.26, "interface_dipole_eV": 0.32}, "definitions": {"valence_offset_eV": "The film's valence edge less the substrate's.", "conduction_offset_eV": "The film's conduction edge less the substrate's.", "work_of_separation_J_per_m2": "The energy to part the interface into two relaxed slabs, with the film still strained.", "shortest_distance_across_A": "The shortest distance between an atom of the substrate and one of the film.", "interface_dipole_eV": "How far joining raises the film's levels against the substrate's, from where a common vacuum level puts them.", "standard_errors": "Rough allowances for tied endings, a field in a slab, charge in r²SCAN's bands or a semimetal's gap on the k-mesh. They aren't statistical, and leave out the method's own error."}, "search": ["the learned potential PET-MAD, with D3's dispersion, relaxed 64 placings of 3 pairs of endings, and has a work of separation of 1.49 J/m² for this one", "Ca₂Ga₂O₅ ends, before relaxing and in one cell of its face, in O₂, GaO₃ at 0.9 Å, Ca₄Ga₂ at 1.4 Å, GaO₃ at 1.8 Å (the cut goes through a plane of O₄, and leaves it partly filled, with O₂)", "NiSi₃P₄ ends, before relaxing and in one cell of its face, in NiSi₃P₄, NiSi₃P₄ at 1.9 Å"], "other_endings": ["in the same DFT with Ca₂Ga₂O₅ ending in O₂, GaO₃ at 1.0 Å, Ca₄Ga₂ at 1.4 Å, GaO₃ at 1.9 Å (the cut goes through a plane of O₄, and leaves it partly filled, with O₂), which ranks 0.02 J/m² behind: valence offset +2.69 eV, conduction offset −0.40 eV, dipole +0.87 eV and work of separation 1.48 J/m², with a bare ionisation energy of 7.38 eV for Ca₂Ga₂O₅ and Si–O nearest across (its joined cell's furthest atom, of O, moved 0.49 Å; less sure, for a field in a slab, next to no gap in the joined cell and states deep in a bare slab's gap)", "in the same DFT with Ca₂Ga₂O₅ ending in O₂, GaO₃ at 1.0 Å, Ca₄Ga₂ at 1.4 Å, GaO₃ at 1.9 Å (the cut goes through a plane of O₄, and leaves it partly filled, with O₂), which ranks 0.07 J/m² behind: valence offset +2.81 eV, conduction offset −0.28 eV, dipole +1.09 eV and work of separation 1.38 J/m², with a bare ionisation energy of 7.27 eV for Ca₂Ga₂O₅ and Si–O nearest across (its joined cell's furthest atom, of O, moved 2.65 Å; less sure, for a field in a slab, next to no gap in the joined cell, states deep in a bare slab's gap and a rearranged joined cell)", "another pair of endings ties with the first, in this ranking or in the potential's alone, so its values could have come first"], "bonding": "shortest distance across 1.66 Å (Si–O, the film's atom first); contacts within 1.17 times their covalent radii and 0.7 Å of both atoms' shortest: Si–O 3.9 per nm² at 1.66–1.69 Å, P–Ga 1.3 per nm² at 2.54 Å, P–Ca 5.1 per nm² at 2.84–3.17 Å, Ni–Ca 1.3 per nm² at 3.23 Å", "structure": {"cell_A": [[5.346, 0.0, 0.0], [0.0, 14.574, 0.0], [0.0, 0.0, 56.0]], "symbols": "O O O O O Ga Ca Ca Ga Ga Ca Ca Ga O O O O O O O O O O Ga Ca Ca Ga Ga Ca Ca Ga O O O O O O O O O O Ga Ca Ca Ga Ga Ca Ca Ga O O O O O O O O O O Ga Ca Ca Ga Ga Ca Ca Ga O O O O O O O O O O Ga Ca Ca Ga Ga Ca Ca Ga O O O O O O O O O O Ga Ca Ca Ga Ga Ca Ca Ga O O O O O O O O O O Ga Ca Ca Ga Ga Ca Ca Ga O O O O O P P Ni Si Si Si P P P P Ni Si Si Si P P P P Ni Si Si Si P P P P Ni Si Si Si P P P P Ni Si Si Si P P P P Ni Si Si Si P P P P Ni Si Si Si P P P P Ni Si Si Si P P P P Ni Si Si Si P P P P Ni Si Si Si P P P P Ni Si Si Si P P P P Ni Si Si Si P P P P Ni Si Si Si P P", "substrate_atoms": 126, "positions_from_the_learned_potential_A": [[1.13, 7.36, 6.66], [1.13, 14.51, 6.66], [0.63, 10.93, 7.06], [3.07, 2.04, 7.29], [3.06, 5.25, 7.28], [2.34, 10.93, 7.48], [5.34, 1.58, 7.59], [5.33, 5.7, 7.58], [2.55, 0.2, 7.77], [2.55, 7.09, 7.77], [5.32, 12.91, 7.78], [5.32, 8.95, 7.78], [2.59, 3.65, 8.02], [3.02, 12.51, 7.98], [3.02, 9.34, 7.98], [0.71, 3.65, 8.37], [1.47, 6.97, 9.29], [1.47, 0.32, 9.29], [4.1, 0.16, 8.98], [4.1, 7.12, 8.98], [3.33, 3.64, 9.76], [0.27, 9.34, 10.08], [0.26, 12.52, 10.08], [5.2, 3.64, 10.08], [2.7, 8.83, 10.29], [2.71, 13.03, 10.29], [0.07, 7.3, 10.5], [0.07, 14.56, 10.5], [2.73, 5.68, 10.68], [2.73, 1.61, 10.68], [5.19, 10.93, 10.87], [0.16, 5.22, 10.9], [0.16, 2.06, 10.9], [3.31, 10.93, 11.17], [4.08, 14.36, 11.86], [4.08, 7.5, 11.86], [1.4, 7.5, 11.92], [1.4, 14.36, 11.92], [0.63, 10.93, 12.6], [2.92, 2.05, 12.89], [2.92, 5.24, 12.89], [2.5, 10.93, 12.89], [0.02, 1.56, 13.13], [0.02, 5.73, 13.13], [2.75, 0.0, 13.28], [2.75, 7.29, 13.28], [0.02, 13.01, 13.43], [0.02, 8.85, 13.43], [2.5, 3.64, 13.67], [2.92, 12.52, 13.68], [2.92, 9.34, 13.68], [0.63, 3.64, 13.97], [1.4, 7.07, 14.65], [1.4, 0.21, 14.65], [4.08, 0.21, 14.7], [4.08, 7.07, 14.7], [3.3, 3.64, 15.38], [0.25, 9.34, 15.67], [0.25, 12.52, 15.67], [5.18, 3.64, 15.68], [2.69, 8.85, 15.92], [2.69, 13.01, 15.92], [0.08, 7.29, 16.07], [0.08, 0.0, 16.07], [2.69, 5.73, 16.22], [2.69, 1.56, 16.22], [5.18, 10.93, 16.46], [0.25, 5.24, 16.46], [0.25, 2.05, 16.46], [3.3, 10.93, 16.75], [4.08, 14.36, 17.43], [4.08, 7.5, 17.43], [1.4, 7.5, 17.49], [1.4, 14.36, 17.49], [0.63, 10.93, 18.17], [2.92, 2.05, 18.46], [2.92, 5.24, 18.46], [2.5, 10.93, 18.46], [0.02, 1.56, 18.7], [0.02, 5.73, 18.7], [2.75, 0.0, 18.85], [2.75, 7.29, 18.85], [0.02, 13.01, 19.0], [0.02, 8.85, 19.0], [2.5, 3.64, 19.24], [2.92, 12.52, 19.25], [2.92, 9.34, 19.25], [0.63, 3.64, 19.54], [1.4, 7.04, 20.21], [1.41, 0.24, 20.23], [4.06, 0.24, 20.33], [4.05, 7.07, 20.37], [3.3, 3.63, 20.96], [0.24, 9.28, 21.29], [0.23, 12.57, 21.28], [5.17, 3.63, 21.2], [2.69, 8.83, 21.47], [2.69, 13.03, 21.46], [0.1, 7.22, 21.65], [0.09, 0.06, 21.61], [2.72, 5.68, 21.82], [2.72, 1.61, 21.84], [5.16, 10.92, 21.94], [0.22, 5.19, 22.03], [0.29, 2.11, 22.06], [3.29, 10.92, 22.22], [4.16, 14.48, 23.13], [4.26, 7.35, 23.28], [1.51, 7.38, 22.97], [1.44, 14.47, 23.0], [0.61, 10.94, 23.64], [3.08, 2.06, 24.2], [2.76, 5.2, 24.12], [2.49, 10.94, 23.94], [0.11, 1.63, 24.25], [0.24, 5.49, 24.24], [2.7, 14.49, 24.37], [2.75, 7.33, 24.42], [5.33, 12.92, 24.37], [0.21, 8.88, 24.47], [2.95, 3.68, 25.18], [2.91, 12.59, 24.54], [2.65, 9.26, 24.58], [1.14, 3.32, 25.65], [1.24, 7.0, 25.7], [1.23, 14.54, 25.69], [4.54, 12.24, 48.59], [4.49, 5.06, 48.73], [5.31, 3.18, 47.98], [5.29, 10.2, 47.97], [0.1, 14.05, 47.51], [5.25, 7.02, 48.04], [4.67, 1.21, 48.65], [4.63, 8.66, 49.34], [1.83, 3.19, 46.93], [1.95, 10.24, 46.87], [3.65, 8.65, 47.08], [3.35, 1.49, 46.92], [3.24, 5.0, 46.94], [3.18, 12.18, 46.83], [1.95, 6.97, 46.9], [2.12, 14.13, 46.65], [4.55, 8.59, 45.07], [4.56, 1.32, 45.01], [0.45, 14.06, 45.18], [0.58, 6.8, 45.09], [0.59, 10.39, 45.04], [0.5, 3.2, 45.08], [4.58, 12.24, 45.01], [4.48, 5.04, 44.96], [1.81, 14.08, 43.33], [1.88, 6.71, 43.26], [3.16, 4.97, 43.24], [3.17, 12.26, 43.24], [3.17, 1.34, 43.24], [3.18, 8.61, 43.25], [1.88, 3.23, 43.22], [1.81, 10.44, 43.16], [4.48, 4.97, 41.53], [4.55, 12.18, 41.46], [0.49, 10.44, 41.44], [0.49, 3.16, 41.44], [0.5, 6.81, 41.44], [0.5, 14.08, 41.45], [4.55, 8.7, 41.42], [4.48, 1.34, 41.36], [1.81, 10.44, 39.73], [1.88, 3.08, 39.66], [3.16, 1.34, 39.64], [3.17, 8.63, 39.64], [3.17, 12.28, 39.64], [3.18, 4.98, 39.65], [1.88, 14.17, 39.62], [1.81, 6.81, 39.56], [4.48, 1.34, 37.93], [4.55, 8.55, 37.86], [0.49, 6.81, 37.84], [0.49, 14.1, 37.84], [0.5, 3.17, 37.84], [0.5, 10.45, 37.85], [4.55, 5.07, 37.82], [4.48, 12.28, 37.76], [1.81, 6.81, 36.13], [1.88, 14.02, 36.06], [3.16, 12.28, 36.04], [3.17, 4.99, 36.04], [3.17, 8.64, 36.04], [3.18, 1.34, 36.05], [1.88, 10.54, 36.02], [1.81, 3.18, 35.96], [4.48, 12.28, 34.33], [4.55, 4.92, 34.26], [0.49, 3.18, 34.24], [0.49, 10.46, 34.24], [0.5, 14.11, 34.24], [0.5, 6.81, 34.25], [4.55, 1.44, 34.22], [4.48, 8.65, 34.16], [1.81, 3.18, 32.53], [1.88, 10.39, 32.46], [3.16, 8.65, 32.44], [3.17, 1.36, 32.44], [3.17, 5.01, 32.44], [3.18, 12.28, 32.45], [1.88, 6.91, 32.42], [1.81, 14.12, 32.36], [4.48, 8.64, 30.74], [4.59, 1.28, 30.69], [0.5, 14.12, 30.67], [0.48, 6.83, 30.64], [0.51, 10.47, 30.57], [0.49, 3.19, 30.67], [4.56, 12.37, 30.64], [4.46, 5.02, 30.56], [1.9, 14.1, 29.01], [1.86, 6.72, 28.88], [3.12, 4.99, 28.88], [3.3, 12.29, 28.76], [3.14, 1.4, 28.94], [3.17, 8.62, 28.85], [1.84, 3.27, 28.86], [1.87, 10.49, 28.71], [4.33, 4.91, 27.08], [4.77, 12.32, 27.1], [0.11, 10.32, 27.51], [0.39, 3.22, 27.13], [0.39, 6.83, 27.12], [0.6, 14.22, 27.2], [4.31, 8.5, 26.98], [4.44, 1.35, 27.12]], "relaxed_positions_A": [[1.13, 7.36, 6.66], [1.13, 14.51, 6.66], [0.63, 10.93, 7.06], [3.07, 2.04, 7.29], [3.06, 5.25, 7.28], [2.34, 10.93, 7.48], [5.34, 1.58, 7.59], [5.33, 5.7, 7.58], [2.55, 0.2, 7.77], [2.55, 7.09, 7.77], [5.32, 12.91, 7.78], [5.32, 8.95, 7.78], [2.59, 3.65, 8.02], [3.02, 12.51, 7.98], [3.02, 9.34, 7.98], [0.71, 3.65, 8.37], [1.47, 6.97, 9.29], [1.47, 0.32, 9.29], [4.1, 0.16, 8.98], [4.1, 7.12, 8.98], [3.33, 3.64, 9.76], [0.27, 9.34, 10.08], [0.26, 12.52, 10.08], [5.2, 3.64, 10.08], [2.7, 8.83, 10.29], [2.71, 13.03, 10.29], [0.07, 7.3, 10.5], [0.07, 14.56, 10.5], [2.73, 5.68, 10.68], [2.73, 1.61, 10.68], [5.19, 10.93, 10.87], [0.16, 5.22, 10.9], [0.16, 2.06, 10.9], [3.31, 10.93, 11.17], [4.08, 14.36, 11.86], [4.08, 7.5, 11.86], [1.4, 7.5, 11.92], [1.4, 14.36, 11.92], [0.63, 10.93, 12.6], [2.92, 2.05, 12.89], [2.92, 5.24, 12.89], [2.5, 10.93, 12.89], [0.02, 1.56, 13.13], [0.02, 5.73, 13.13], [2.75, 0.0, 13.28], [2.75, 7.29, 13.28], [0.02, 13.01, 13.43], [0.02, 8.85, 13.43], [2.5, 3.64, 13.67], [2.92, 12.52, 13.68], [2.92, 9.34, 13.68], [0.63, 3.64, 13.97], [1.4, 7.07, 14.65], [1.4, 0.21, 14.65], [4.08, 0.21, 14.7], [4.08, 7.07, 14.7], [3.3, 3.64, 15.38], [0.25, 9.34, 15.67], [0.25, 12.52, 15.67], [5.18, 3.64, 15.68], [2.69, 8.85, 15.92], [2.69, 13.01, 15.92], [0.08, 7.29, 16.07], [0.08, 0.0, 16.07], [2.69, 5.73, 16.22], [2.69, 1.56, 16.22], [5.18, 10.93, 16.46], [0.25, 5.24, 16.46], [0.25, 2.05, 16.46], [3.3, 10.93, 16.75], [4.08, 14.36, 17.43], [4.08, 7.5, 17.43], [1.4, 7.5, 17.49], [1.4, 14.36, 17.49], [0.63, 10.93, 18.17], [2.92, 2.05, 18.46], [2.92, 5.24, 18.46], [2.5, 10.93, 18.46], [0.02, 1.56, 18.7], [0.02, 5.73, 18.7], [2.75, 0.0, 18.85], [2.75, 7.29, 18.85], [0.02, 13.01, 19.0], [0.02, 8.85, 19.0], [2.5, 3.64, 19.24], [2.92, 12.52, 19.25], [2.92, 9.34, 19.25], [0.63, 3.64, 19.54], [1.4, 7.04, 20.19], [1.4, 0.25, 20.19], [4.06, 0.24, 20.3], [4.06, 7.07, 20.32], [3.3, 3.65, 20.94], [0.26, 9.29, 21.24], [0.23, 12.58, 21.27], [5.16, 3.65, 21.2], [2.7, 8.81, 21.51], [2.71, 13.05, 21.51], [0.11, 7.22, 21.64], [0.1, 0.1, 21.6], [2.74, 5.71, 21.85], [2.73, 1.63, 21.86], [5.15, 10.92, 21.9], [0.23, 5.2, 22.01], [0.28, 2.12, 22.03], [3.29, 10.91, 22.16], [4.16, 14.54, 23.08], [4.22, 7.38, 23.17], [1.5, 7.37, 22.97], [1.44, 14.52, 22.97], [0.6, 10.94, 23.59], [3.07, 2.1, 24.17], [2.76, 5.22, 24.1], [2.49, 10.94, 23.89], [0.11, 1.64, 24.24], [0.27, 5.49, 24.23], [2.7, 14.54, 24.38], [2.79, 7.34, 24.48], [5.33, 12.94, 24.28], [0.22, 8.87, 24.42], [2.95, 3.71, 25.19], [2.91, 12.63, 24.34], [2.63, 9.27, 24.5], [1.11, 3.34, 25.6], [1.18, 7.01, 25.65], [1.21, 14.51, 25.64], [4.49, 12.18, 48.55], [4.43, 5.0, 48.69], [5.26, 3.11, 47.94], [5.23, 10.14, 47.92], [0.04, 13.98, 47.46], [5.2, 6.96, 48.0], [4.62, 1.15, 48.61], [4.58, 8.6, 49.3], [1.77, 3.13, 46.89], [1.9, 10.18, 46.83], [3.6, 8.58, 47.03], [3.29, 1.43, 46.88], [3.19, 4.94, 46.9], [3.12, 12.12, 46.79], [1.9, 6.91, 46.86], [2.06, 14.07, 46.61], [4.5, 8.53, 45.03], [4.51, 1.25, 44.97], [0.4, 14.0, 45.14], [0.53, 6.73, 45.05], [0.54, 10.32, 45.0], [0.44, 3.14, 45.04], [4.53, 12.18, 44.97], [4.42, 4.97, 44.91], [1.75, 14.01, 43.29], [1.83, 6.65, 43.22], [3.11, 4.91, 43.2], [3.11, 12.2, 43.2], [3.12, 1.27, 43.19], [3.12, 8.55, 43.21], [1.83, 3.17, 43.18], [1.75, 10.38, 43.12], [4.43, 4.91, 41.49], [4.5, 12.12, 41.42], [0.44, 10.38, 41.4], [0.44, 3.09, 41.4], [0.45, 6.74, 41.39], [0.45, 14.02, 41.41], [4.5, 8.64, 41.38], [4.42, 1.28, 41.32], [1.75, 10.38, 39.69], [1.83, 3.02, 39.62], [3.11, 1.28, 39.6], [3.11, 8.56, 39.6], [3.12, 12.21, 39.59], [3.12, 4.91, 39.61], [1.83, 14.11, 39.58], [1.75, 6.75, 39.52], [4.43, 1.28, 37.89], [4.5, 8.49, 37.82], [0.44, 6.75, 37.8], [0.44, 14.03, 37.8], [0.45, 3.11, 37.79], [0.45, 10.38, 37.81], [4.5, 5.01, 37.78], [4.42, 12.22, 37.72], [1.75, 6.75, 36.09], [1.83, 13.96, 36.02], [3.11, 12.22, 36.0], [3.11, 4.93, 36.0], [3.12, 8.58, 35.99], [3.12, 1.28, 36.01], [1.83, 10.48, 35.98], [1.75, 3.11, 35.92], [4.43, 12.22, 34.28], [4.5, 4.85, 34.22], [0.44, 3.11, 34.2], [0.44, 10.4, 34.2], [0.45, 14.05, 34.19], [0.45, 6.75, 34.21], [4.5, 1.37, 34.18], [4.42, 8.58, 34.12], [1.75, 3.11, 32.48], [1.83, 10.32, 32.42], [3.11, 8.58, 32.4], [3.11, 1.3, 32.4], [3.12, 4.95, 32.39], [3.12, 12.22, 32.41], [1.83, 6.84, 32.38], [1.75, 14.05, 32.32], [4.42, 8.58, 30.68], [4.54, 1.22, 30.65], [0.45, 14.04, 30.6], [0.43, 6.78, 30.6], [0.46, 10.42, 30.55], [0.43, 3.15, 30.63], [4.5, 12.3, 30.57], [4.4, 4.97, 30.51], [1.85, 14.05, 28.94], [1.8, 6.68, 28.82], [3.08, 4.95, 28.82], [3.23, 12.22, 28.68], [3.11, 1.35, 28.89], [3.08, 8.58, 28.8], [1.8, 3.22, 28.82], [1.75, 10.42, 28.63], [4.28, 4.85, 27.03], [4.66, 12.27, 26.96], [0.06, 10.27, 27.32], [0.36, 3.18, 27.09], [0.34, 6.84, 27.07], [0.54, 14.15, 27.14], [4.22, 8.47, 26.89], [4.42, 1.3, 27.06]], "largest_force_eV_per_A": 0.077}, "notes_on_the_results": {"warnings": ["Ca₂Ga₂O₅'s bare levels, and so the dipole, are those of its partly filled plane, and may be far from a real surface's. So may the line-up, where the crystals hardly bond.", "Alone, the slab of NiSi₃P₄ has states deep in its gap, as a face that isn't fully reconstructed does. Its bare levels, the dipole and the work may therefore be far from a real surface's, and so may the line-up where the crystals hardly bond."]}, "run_times": ["structure search with the learned potential PET-MAD and D3 (230 atoms): 1,021 s on 16 vCPUs (AMD EPYC).", "r²SCAN+rVV10 potentials and edges of a bulk crystal in our DFT code, 2 runs (8 to 18 atoms): 7 to 12 s each on 16 vCPUs (AMD EPYC, Intel Xeon).", "HSE06 band edges of a bulk crystal in our DFT code (18 atoms): 12 s on 60 vCPUs (AMD EPYC).", "HSE06 band edges of a bulk crystal in our DFT code (8 atoms): 8 s on 16 vCPUs (AMD EPYC).", "r²SCAN+rVV10 relaxation of a slab in our DFT code, 7 runs (104 to 230 atoms): 205 to 2,828 s each on 16 vCPUs (Intel Xeon).", "r²SCAN+rVV10 single point of a slab in our DFT code, 7 runs (104 to 230 atoms): 84 to 661 s each on 16 vCPUs (AMD EPYC, Intel Xeon)."]}